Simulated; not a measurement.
{"film": "amorphous In–Zn oxide (In:Zn = 1:5)", "defect": "one H in an oxygen vacancy", "series": "Single H atoms in oxygen vacancies in amorphous In–Zn oxide (In:Zn = 1:5), from site to site", "method": "Plane-wave PAW DFT in our DFT code, at the one k-point (¼, ¼, ¼) and at the film's own fixed lattice. r²SCAN found the structures, with the middle of a smooth cutoff at 330 eV in the searches and then at 540 eV. HSE06, DD-PBE0 and HISS are single points at those structures, at 510 eV. DD-PBE0 has 1/ε∞ = 0.253 of exact exchange, by the film's calculated ε∞, and HISS is a double range-separated hybrid. An even number of electrons was relaxed without spin, and then tested for a lower magnetic state in r²SCAN, but in the hybrids only at saddles with a narrow gap. \"HSE06, relaxed\" is no single point, but has each structure converged again in HSE06. At each charge DFT relaxed starting structures about the site, and for a full shell that stayed there a learned potential proposed more. The lowest form at the site was taken, which needn't be the lowest in the cell. Where hops were searched, it then settled, step by step, into any lower minimum that it reaches with its electrons kept, either over less than 0.2 eV or, if that minimum is no hop away, by a way no higher than its lowest hop. Values are for the settled form unless they say otherwise. Only forms with the H on metal were searched, and a hydroxyl beside trapped electrons may lie lower. Further electrons count as the defect's if a metal within 4.2 Å of the H has a good share of them, so their trap may be a new bond beside it. Some starts at −1 moved metals or an O by 1 to 3 Å to make room for one, and how fast such a form arises is unknown. The learned potential followed up only the first round of those starts, and only where that gave a new or lower form. A hop moves an O or H by over 1.5 Å to another site, or changes what an H is bonded to. It keeps any trapped electrons at every minimum and saddle on its way, and in r²SCAN has a barrier back of at least 0.15 eV. Its barrier is r²SCAN's highest saddle over the start, with no zero-point energy or correction for images. Where it has several, those within 0.1 eV of that one were tested too, and some lower ones, as where its prefactor is large. Its rate adds the waiting time over any of them that lengthens the wait by a quarter or more in some method. An untested one may still be the slowest. A rate is along that one way, and counts no time in any minimum but the start. A hop's end may fall further. A single hop may be undone, so these aren't the activation energies of diffusion. Climbing-image nudged elastic bands (NEBs) ran towards the likeliest neighbouring minima. A saddle was sought at each hump, and any that converged was relaxed down both sides, until saddles, or NEBs with no hump, joined the two ends, or a few rounds had run. The lowest hops found are given, with each sort of end in turn. Rates are from harmonic transition-state theory with quantum modes and no thermal expansion, times Skodje and Truhlar's tunnelling factor for a parabolic barrier. A prefactor is one saddle's rate divided by exp(−barrier/kT), so it includes the zero-point energy, which the barrier leaves out. Every method's rate has r²SCAN's prefactor, in which any other mode within 15 cm⁻¹ of zero counts as 15. The modes are the whole cell's, at the lower cutoff. Structures and charges are r²SCAN's. In, Ga and Zn count as bonded to O within 2.65, 2.35 and 2.5 Å, and to H within 2.45, 2.2 and 2.25. A bond to O is broken or made if it passes that by 0.15 Å on both sides. Coordinates are in Å from the O, the vacant site, the H or the middle of two H.", "film's_making": "The film is modelled by 6 cubic, periodic and stoichiometric cells of 150 atoms, with no surface and no hydrogen of their own. A learned potential cooled each from a melt, at 30 K/ps from 1,900 to 700 K, at no pressure. Most compositions were cooled more slowly, but those like this one then tend to crystallise. 2 more of this film's cells were dropped for beginning to crystallise. r²SCAN relaxed the cells to zero pressure, though a cube keeps a shear stress of about 1 GPa, and aged them: it put a vacancy (neutral, and +2) or a proton at each O, or a hydride beside each metal atom, relaxed, undid that and relaxed again, and kept any form that was over 0.04 eV lower with no O–O or metal–metal bond. A wider search can still find lower ones. A sputtered or ALD film isn't made so, and its structure may differ.", "known_errors": "At 34 sites r²SCAN's search was repeated with twice the effort and another seed. Of their 50 lowest barriers, 37 stayed within 0.05 eV. The rest moved by a median of 24%, and three several-fold, mostly as the defect began in another form. At the full cutoff and with opposite finite differences, 12 hops' r²SCAN prefactors moved by 0.08 of a decade (root mean square; 20%), but the harmonic approximation itself wasn't tested. Converged again in cells eight times as large, in r²SCAN at the lower cutoff, 61 barriers moved by 0.10 eV (root mean square; 12% of their mean), and most where the defect rearranges the film widely. Nine more had saddles whose filled level lay over r²SCAN's conduction edge or within 0.3 eV of it, and at least four of those ionised. Even with their electrons kept at the defect, the nine fell by 25% on average (17% in HSE06 at those structures), and two by over 75%. At the same structures, 31 r²SCAN barriers differed in VASP by 0.05 eV (root mean square; 6%). Against the RPA at the same structures, 36 barriers of defects with H were on average 12% lower in r²SCAN, and 7 to 8% in HSE06 and DD-PBE0, while HISS's scattered by 12%. For 24 of bare vacancies, the root mean square difference was 5% in HSE06 and DD-PBE0, 10% in r²SCAN and 14% in HISS.", "lab_check": "We found no measured barrier or rate that is known to be this defect's, so these values are unchecked. Models of films' anneals and transistors' drift that were built on like calculations have missed their tests against measurements.", "cell": {"atoms": "In12 Zn60 O78", "side_Å": 12.18, "film's_density_g/cm³": 5.92}, "site": "cell 5, site 98 (Zn4), an O that was chosen at random, apart from its cell's others", "charges": [{"charge": "+1", "start": {"vacant_O_site_in_the_perfect_film": {"its_metals_(and_how_many_O_each_has)": "Zn at 1.94 Å (4 O), Zn at 1.96 Å (4 O), Zn at 1.96 Å (4 O), Zn at 2.03 Å (5 O)", "Bader_charge_e": -1.28, "electron's_potential_energy_over_the_mean_at_O_eV": -0.13}, "hydrogen_is": "H on metal", "hydrogen": [{"nearest_O_Å": 2.66, "its_metals": "Zn at 1.77 Å (3 O), Zn at 1.79 Å (3 O), Zn at 1.89 Å (3 O)", "Bader_charge_e": -0.47}]}, "search": "36 relaxations at neighbouring places, 23 NEBs and 25 saddles", "hops": [{"hop": "from H on metal to a hydroxyl", "saddles_on_the_way": 1, "H_moves_Å": [2.29], "film's_change": {"furthest_move": "Zn by 0.97 Å", "move_over_0.5_Å": "2 Zn", "bonds_broken": "2 Zn–O", "bonds_made": "1 Zn–O"}, "saddle": {"its_unstable_mode_moves_most": "H", "hydrogen": [{"nearest_O_Å": 1.518, "its_metals": "Zn at 1.77 Å (3 O), Zn at 1.94 Å (3 O)", "Bader_charge_e": -0.07}], "atoms_within_3.5_Å_of_the_moving_H_xyz": "H 0.00 0.00 0.00; O 0.98 -0.54 -1.02; Zn -1.54 0.75 -0.45; Zn 0.51 -0.41 1.83; O 0.38 -2.32 1.30; In 0.42 -2.66 -0.92; O -0.84 1.82 -2.04; In 0.43 0.37 -2.89; O 2.10 0.68 2.03; Zn -1.85 1.36 2.05; Zn 2.97 -0.50 -0.69; O -1.66 -2.70 -0.75; O -2.14 2.47 0.44; O -3.13 -0.10 -1.18; O 1.74 2.99 -0.01", "imaginary_wavenumber_cm⁻¹": 1173}, "end": {"hydrogen_is": "a hydroxyl", "hydrogen": [{"nearest_O_Å": 0.973, "next_O_Å": 2.79, "between_those_O_Å": 3.09, "nearest_O's_metals": "Zn at 2.07 Å (4 O), In at 2.30 Å (5 O), In at 2.30 Å (6 O)", "Bader_charge_e": 0.54}], "trapped_electrons": {"of_the_highest_filled_level": "Zn with 3 O has 15% (and gains 0.52 e), Zn with 3 O has 12% (and gains 0.37 e), Zn with 3 O has 10% (and gains 0.28 e)", "closest_of_those_metals": "Zn–Zn at 2.52 Å, against 2.76 in the perfect film"}}, "end_over_the_start_eV": {"r²SCAN": 0.21, "HSE06": 0.24, "DD-PBE0": 0.25, "HISS": 0.48, "HSE06, relaxed": 0.24}, "barrier_eV": {"r²SCAN": 1.43, "HSE06": 1.61, "DD-PBE0": 1.63, "HISS": 1.96, "HSE06, relaxed": 1.61}, "barrier's_range_across_methods": {"eV": 0.53, "percent_of_their_mean": 32}, "zero-point_change_eV": -0.11, "rates": {"100 °C": {"prefactor_THz": 1500.0, "log10_of_the_rate_per_second": {"r²SCAN": -4.1, "HSE06": -6.6, "DD-PBE0": -6.8, "HISS": -11.2, "HSE06, relaxed": -6.5}, "range_in_decades": 7.1, "H's_rate_over_D's": 3.1}, "250 °C": {"prefactor_THz": 530.0, "log10_of_the_rate_per_second": {"r²SCAN": 1.0, "HSE06": -0.8, "DD-PBE0": -1.0, "HISS": -4.1, "HSE06, relaxed": -0.8}, "range_in_decades": 5.1, "H's_rate_over_D's": 2.0}, "400 °C": {"prefactor_THz": 350.0, "log10_of_the_rate_per_second": {"r²SCAN": 3.8, "HSE06": 2.5, "DD-PBE0": 2.4, "HISS": -0.1, "HSE06, relaxed": 2.5}, "range_in_decades": 3.9, "H's_rate_over_D's": 1.7}}}, {"hop": "from H on metal to a hydroxyl", "saddles_on_the_way": 1, "H_moves_Å": [2.91], "film's_change": {"furthest_move": "O by 0.74 Å", "move_over_0.5_Å": "1 O and 1 Zn", "bonds_broken": "2 Zn–O", "bonds_made": "1 Zn–O"}, "saddle": {"its_unstable_mode_moves_most": "H", "hydrogen": [{"nearest_O_Å": 1.454, "its_metals": "Zn at 1.67 Å (3 O), Zn at 1.84 Å (3 O)", "Bader_charge_e": -0.03}], "atoms_within_3.5_Å_of_the_moving_H_xyz": "H 0.00 0.00 0.00; O -0.01 1.06 0.99; Zn -1.55 0.15 -0.59; Zn 0.92 -1.00 -1.23; Zn 1.99 0.89 1.01; O 2.59 -0.14 -0.51; O 1.06 -2.16 1.70; Zn -0.66 0.78 2.83; Zn -0.25 3.00 0.55; O -1.96 1.54 -1.93; O -3.12 0.16 0.51; O 0.82 -3.03 -1.13", "imaginary_wavenumber_cm⁻¹": 1143}, "end": {"hydrogen_is": "a hydroxyl", "hydrogen": [{"nearest_O_Å": 1.002, "next_O_Å": 1.76, "between_those_O_Å": 2.75, "nearest_O's_metals": "Zn at 2.04 Å (4 O), Zn at 2.05 Å (4 O), Zn at 2.14 Å (3 O)", "Bader_charge_e": 0.61}], "trapped_electrons": {"of_the_highest_filled_level": "Zn with 3 O has 13% (and gains 0.44 e), Zn with 3 O has 13% (and gains 0.39 e), Zn with 3 O has 11% (and gains 0.34 e)", "closest_of_those_metals": "Zn–Zn at 2.45 Å, against 2.76 in the perfect film"}}, "end_over_the_start_eV": {"r²SCAN": 0.36, "HSE06": 0.36, "DD-PBE0": 0.36, "HISS": 0.59, "HSE06, relaxed": 0.36}, "barrier_eV": {"r²SCAN": 1.54, "HSE06": 1.66, "DD-PBE0": 1.67, "HISS": 1.86, "HSE06, relaxed": 1.65}, "barrier's_range_across_methods": {"eV": 0.32, "percent_of_their_mean": 19}, "zero-point_change_eV": -0.04, "rates": {"100 °C": {"prefactor_THz": 53.0, "log10_of_the_rate_per_second": {"r²SCAN": -7.1, "HSE06": -8.6, "DD-PBE0": -8.8, "HISS": -11.4, "HSE06, relaxed": -8.6}, "range_in_decades": 4.3, "H's_rate_over_D's": 2.7}, "250 °C": {"prefactor_THz": 28.0, "log10_of_the_rate_per_second": {"r²SCAN": -1.4, "HSE06": -2.5, "DD-PBE0": -2.6, "HISS": -4.5, "HSE06, relaxed": -2.5}, "range_in_decades": 3.1, "H's_rate_over_D's": 1.8}, "400 °C": {"prefactor_THz": 23.0, "log10_of_the_rate_per_second": {"r²SCAN": 1.8, "HSE06": 1.0, "DD-PBE0": 0.9, "HISS": -0.6, "HSE06, relaxed": 1.0}, "range_in_decades": 2.4, "H's_rate_over_D's": 1.6}}}, {"hop": "H moves among the metals", "saddles_on_the_way": 2, "H_moves_Å": [2.66], "film's_change": {"furthest_move": "O by 2.90 Å", "move_over_0.5_Å": "1 O and 2 Zn", "bonds_broken": "1 In–O and 1 Zn–O", "bonds_made": "2 Zn–O"}, "saddle": {"its_unstable_mode_moves_most": "H", "hydrogen": [{"nearest_O_Å": 2.394, "its_metals": "Zn at 1.72 Å (3 O), Zn at 1.79 Å (3 O)", "Bader_charge_e": -0.43}], "atoms_within_3.5_Å_of_the_moving_H_xyz": "H 0.00 0.00 0.00; Zn 1.03 0.43 1.31; Zn 0.97 0.10 -1.51; Zn -1.42 -1.75 -0.58; O -0.73 0.34 2.25; O 2.30 0.74 -0.24; O -0.45 -0.97 -2.19; Zn -1.70 1.35 -1.19; O -2.50 -0.02 -0.18; Zn -2.65 0.71 1.65; O -0.84 -3.21 0.60", "imaginary_wavenumber_cm⁻¹": 539}, "end": {"hydrogen_is": "H on metal", "hydrogen": [{"nearest_O_Å": 2.685, "its_metals": "Zn at 1.69 Å (3 O), Zn at 1.75 Å (3 O)", "Bader_charge_e": -0.46}]}, "end_over_the_start_eV": {"r²SCAN": -0.27, "HSE06": -0.32, "DD-PBE0": -0.32, "HISS": -0.38, "HSE06, relaxed": -0.33}, "barrier_eV": {"r²SCAN": 1.57, "HSE06": 1.65, "DD-PBE0": 1.66, "HISS": 1.79, "HSE06, relaxed": 1.66}, "barrier's_range_across_methods": {"eV": 0.21, "percent_of_their_mean": 13}, "zero-point_change_eV": -0.01, "rates": {"100 °C": {"prefactor_THz": 5.8, "log10_of_the_rate_per_second": {"r²SCAN": -8.5, "HSE06": -9.5, "DD-PBE0": -9.6, "HISS": -11.4, "HSE06, relaxed": -9.6}, "range_in_decades": 2.9, "H's_rate_over_D's": 1.5}, "250 °C": {"prefactor_THz": 5.5, "log10_of_the_rate_per_second": {"r²SCAN": -2.4, "HSE06": -3.2, "DD-PBE0": -3.2, "HISS": -4.5, "HSE06, relaxed": -3.2}, "range_in_decades": 2.0, "H's_rate_over_D's": 1.4}, "400 °C": {"prefactor_THz": 5.4, "log10_of_the_rate_per_second": {"r²SCAN": 0.9, "HSE06": 0.4, "DD-PBE0": 0.3, "HISS": -0.6, "HSE06, relaxed": 0.3}, "range_in_decades": 1.6, "H's_rate_over_D's": 1.4}}}]}], "note_on_the_runs": "A run of rough relaxations has up to four, with the time of all and the steps of the longest.", "run_times": ["rough r²SCAN relaxations of a search, in our DFT code, 9 runs (150 atoms): 168 to 551 s each on 8 vCPUs (AMD EPYC).", "rough r²SCAN bands, with their saddles and descents, in our DFT code, 23 runs (150 atoms): 141 to 1,076 s each on 8 vCPUs (AMD EPYC, Intel Xeon).", "r²SCAN saddle search and single point, in our DFT code, 3 runs (150 atoms): 149 to 180 s each on 8 vCPUs (AMD EPYC).", "single points in HSE06, DD-PBE0, HISS, with the search for lower states, in our DFT code, 6 runs (150 atoms): 455 to 1,262 s each on 16 vCPUs (AMD EPYC, Intel Xeon).", "HSE06 saddle search and single point, in our DFT code, 3 runs (150 atoms): 427 to 1,306 s each on 16 vCPUs (AMD EPYC, Intel Xeon).", "r²SCAN relaxation and single point, in our DFT code, 3 runs (150 atoms): 112 to 165 s each on 8 vCPUs (AMD EPYC).", "HSE06 relaxation and single point, in our DFT code, 3 runs (150 atoms): 284 to 440 s each on 16 vCPUs (AMD EPYC, Intel Xeon).", "the whole cell's rough r²SCAN force constants, by finite differences, in our DFT code, 4 runs (150 atoms): 8,211 to 15,276 s each on 4 vCPUs (AMD EPYC, Intel Xeon)."]}